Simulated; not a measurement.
{"formula": "CsZr2Cl7", "space_group": "P2_1/m", "property": "Bader charges", "method": {"name": "r²SCAN+rVV10, with Bader's analysis of the density", "program": "our DFT code", "known_error": "In our tests on over 100 crystals, our DFT code's and VASP's mean charges of an element differed by 0.01 e in the median, and by about 0.3 e at most, in perchlorates, where our DFT code's match a calculation with all the electrons."}, "notes": ["Sites are numbered by element in the order of the structure's list, and are given only where an element's atoms differ by 0.05 e or more.", "A Bader charge is not an oxidation state: in a salt it's usually smaller, and in an alloy it also counts how the atoms share the space.", "Our own script averages the atoms' charges, and gives any maximum of the density on a bond between two like atoms of a non-metal or metalloid to those atoms."], "caution": "The crystal's structure or ground state is in some doubt; see the notes after the results.", "structure": {"cell": {"a": 6.478, "b": 11.719, "c": 7.237, "beta": 91.49}, "sites": [["Cs", "2e", 0.0628, 0.25, 0.3921], ["Zr", "4f", 0.4215, 0.0994, 0.8809], ["Cl", "2e", 0.1195, 0.25, 0.8904], ["Cl", "2e", 0.5731, 0.25, 0.653], ["Cl", "2e", 0.5689, 0.25, 0.1184], ["Cl", "4f", 0.2357, -0.0009, 0.1343], ["Cl", "4f", 0.2544, -0.002, 0.6306]], "relaxed_in": "r²SCAN+rVV10", "starting_structure": "a guess, made by putting other elements into another crystal's structure, and relaxing or resizing it with learned potentials"}, "values": {"mean_charges_e": {"Cs": 0.89, "Zr": 1.99, "Cl": -0.7}, "charges_of_unlike_sites_e": {"Cl1": -0.73, "Cl2": -0.72, "Cl3": -0.72, "Cl4": -0.68, "Cl5": -0.67}, "mean_basin_volumes_Å3": {"Cs": 37.2, "Zr": 13.5, "Cl": 30.0}}, "ground_state": {"method": "r²SCAN+rVV10", "program": "our DFT code", "energy_above_hull_meV_per_atom": 16, "magnetic_order": "none"}, "notes_on_the_results": {"notes": ["The remaining notes are on the crystal's structure and ground state.", "In r²SCAN+rVV10, a gap as narrow as this crystal's is often half the real one, or less."]}, "run_times": {"this_property": ["Our DFT code, r²SCAN+rVV10 single point with Bader charges (20 atoms, 72 k-points): 30 s on 16 vCPUs (Intel Xeon)."]}}